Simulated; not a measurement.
{"material": "Pm-3m Ti₃InN(100) on Pm-3m KMgH₃(100)", "family": "metals on semiconductors and insulators", "design": {"substrate": "KMgH3", "film": "Ti3InN", "fit": 1}, "method": "One abrupt interface between two stoichiometric slabs in vacuum, at 0 K, with the film strained to the substrate. Indices are on the axes of each space group's standard setting. Each crystal was relaxed beforehand in r²SCAN+rVV10 in VASP. The learned potential PET-MAD ranked its faces and endings, and with D3 chose the arrangement, and but for magnetic metals and some other magnets set the film's thinning and inner displacements and each slab's far face, which DFT holds as they are. r²SCAN+rVV10 in our DFT code (PAW, 480 eV, dipole correction) relaxed up to 6 Å on each side of the interface, and the same atoms of each slab alone, for up to three pairs of endings. The values are those of the pair with the highest work of separation less the cost of its two cuts, which is the potential's. A further search with PET-MAD and D3 then tried KMgH₃(100) with further neutral cuts. Its best pair of endings was relaxed in the same way, with its next if that was within 0.5 J/m², unless the potential put them over 1.5 J/m² behind the first search's best. They're ranked against single points of the first search's leading pair on that build, whose relaxed bare film they use where they share it. In that ranking the cuts' costs are from the bare slabs' DFT energies. Any lead of under 0.4 J/m² then counts as a tie, as does one against a further pair that rests on the cost of a slab whose two faces are unlike. Band edges are those of the unstrained bulk crystals in HSE06, plus any spin–orbit shift, lined up by the atoms' potentials in each slab's middle, and followed to the interface along any field there.", "check_against_measurements": {"summary": "The barriers were compared with published measurements on 249 pairs, whatever face was measured and with a pair's two barriers related by its measured gap, and were 0.45 eV off for electrons and 0.53 for holes (root mean square), with the largest misses on wide gaps. Their differences between two substrates under one metal beat predicting none, though for electrons only narrowly without the gaps of over 5 eV, but those between two metals on one substrate didn't: they were 0.44 eV off against 0.38, though 70% of those measured at 0.2 eV or more had the right sign. The works were compared with those of 62 pairs, mostly from liquid drops on ceramics or glass and then raised by 28% (the median by which the solid metals' calculated surface energies exceed their liquids' measured surface tensions), and were 0.76 J/m² too high on average, most of all on nitrides, SiC and diamond, and their differences were worse than predicting none (1.04 against 0.54 J/m²). The dipole is unchecked. Where two metals' barriers were calculated to differ by 0.65 eV or more, the measured difference was typically a third of that, so a ranking of metals is the calculation's, and may not hold in real contacts. The 25 electron barriers that were calculated at 0.6 eV or less, with 1.5 eV or more for holes, were 0.5 eV too low on average. About a fifth of the library was added after this comparison: most of its magnets, ordered alloys and semimetals, every crystal of over 24 atoms, and those with Pr, Nd or a noble gas. Eleven electron barriers with those metals, seven of them Cr's, were then 0.77 eV off, or 0.43 without Cr on BN, which was 2.2 eV too low. Three more were stopped unfinished.", "properties": {"electron barrier": {"bar": "missed, with an error in a change of substrate of 0.63 eV, against a bar of 0.40 and 1.31 for predicting no change", "least_change_taken_as_resolved": "0.65 eV"}, "hole barrier": {"bar": "missed, with an error in a change of substrate of 0.80 eV, against a bar of 0.40 and 1.71 for predicting no change", "least_change_taken_as_resolved": "0.8 eV"}}, "failed": {"a barrier's change between two metals on one substrate": "an error of 0.44 eV, against a bar of 0.40 and 0.38 for predicting no change", "work of separation": "an error in a change of 1.04 J/m², against a bar of 0.45 and 0.54 for predicting no change"}}, "known_limit": "Against measurements of liquid metals on crystals with a gap, this method's works of separation did worse than predicting no change. They are those of ideal, clean faces, and can be many times the measured ones, above all on diamond, SiC and nitrides.", "warnings": ["Nothing tests how far the two crystals would react in time, or whether this interface could be grown. Other faces, endings or oxygen contents can give very different values."], "caution": "Some of these results are doubtful; see the notes after them.", "substrate": {"formula": "KMgH3", "space_group": "Pm-3m", "lattice_lengths_A": [3.974, 3.974, 3.974], "face": "(100)", "cells_in_the_ending": 2, "outer_planes_before_relaxing": "Mg₂H₄, K₂H₂ at 2.0 Å", "on_the_relaxed_bare_face": "each element's outermost atom lies at a depth of 0.0 Å for H, 0.1 Å for Mg and 2.0 Å for K", "hse06_gap_eV": 3.62, "r2scan_rvv10_gap_without_spin_orbit_coupling_eV": 3.22, "spin_orbit_coupling_included": false, "bare_ionisation_energy_eV": 5.26, "bare_electron_affinity_eV": 1.64}, "film": {"formula": "Ti3InN", "space_group": "Pm-3m", "lattice_lengths_A": [4.179, 4.179, 4.179], "face": "(100)", "cells_in_the_ending": 1, "outer_planes_before_relaxing": "Ti₂N, TiIn at 2.1 Å", "on_the_relaxed_bare_face": "each element's outermost atom lies at a depth of 0.0 Å for N, 0.2 Å for Ti and 2.4 Å for In", "note": "The lattice lengths are the unstrained crystal's, and the bare levels the strained film's.", "bare_work_function_eV": 3.63}, "fit": "2 cells of Ti₃InN(100) on 2 of KMgH₃(100), with [01-1] along [011], in 31.6 Å² and 80 atoms; the film is strained by −4.9% and −4.9% in the plane and +5.9% along its normal", "values": {"electron_barrier_eV": 0.01, "hole_barrier_eV": 3.61, "work_of_separation_J_per_m2": 2.16, "shortest_distance_across_A": 1.98, "interface_dipole_eV": 1.98}, "standard_errors": {}, "definitions": {"electron_barrier_eV": "The substrate's conduction edge less the Fermi level.", "hole_barrier_eV": "The Fermi level less the substrate's valence edge.", "work_of_separation_J_per_m2": "The energy to part the interface into two relaxed slabs, with the film still strained.", "shortest_distance_across_A": "The shortest distance between an atom of the substrate and one of the film.", "interface_dipole_eV": "How far joining raises the film's levels against the substrate's, from where a common vacuum level puts them."}, "search": ["the learned potential PET-MAD, with D3's dispersion, relaxed 32 placings of 2 pairs of endings in its first search and 32 more in its further one, and has a work of separation of 2.55 J/m² for the reported placing", "KMgH₃ ends, before relaxing and in 2 cells of its face, in Mg₂H₄, K₂H₂ at 2.0 Å", "Ti₃InN ends, before relaxing and in one cell of its face, in Ti₂N, TiIn at 2.1 Å"], "other_endings": ["in the same functional, on the earlier build, with KMgH₃ ending in KH, Mg₂H₄ at 2.0 Å, which ranks 1.78 J/m² behind: electron barrier 0.92 eV, hole barrier 2.70 eV, dipole +2.04 eV and work of separation 0.61 J/m², with a bare ionisation energy of 4.28 eV for KMgH₃ and Ti–H nearest across (its joined cell's furthest atom, of Ti, moved 0.27 Å)", "in the same functional, on the earlier build, with KMgH₃ ending in KH, Mg₂H₄ at 2.0 Å and Ti₃InN ending in TiIn, Ti₂N at 2.1 Å, which ranks 1.89 J/m² behind: electron barrier 0.95 eV, hole barrier 2.66 eV, dipole +2.77 eV and work of separation 0.50 J/m², with a bare ionisation energy of 4.28 eV for KMgH₃, a bare work function of 4.39 eV for Ti₃InN and Ti–H nearest across (its joined cell's furthest atom, of H, moved 0.52 Å)", "in the potential alone with Ti₃InN ending in TiIn, Ti₂N at 2.1 Å, from a further search, which ranks 1.15 J/m² behind there; it didn't go on to DFT", "in the potential alone with KMgH₃ ending in K₂H₂, Mg₂H₄ at 2.0 Å, from a further search, which ranks 1.71 J/m² behind there; it didn't go on to DFT"], "bonding": "shortest distance across 1.98 Å (Ti–H, the film's atom first); contacts within 1.17 times their covalent radii and 0.7 Å of both atoms' shortest: Ti–H 12.7 per nm² at 1.98 Å", "structure": {"cell_A": [[3.974, 3.974, 0.0], [-3.974, 3.974, 0.0], [0.0, 0.0, 44.8]], "symbols": "K H K H Mg H H Mg H H K H K H Mg H H Mg H H K H K H Mg H H Mg H H K H K H Mg H H Mg H H K H K H Mg H H Mg H H Ti In Ti Ti N Ti In Ti Ti N Ti In Ti Ti N Ti In Ti Ti N Ti In Ti Ti N Ti In Ti Ti N", "substrate_atoms": 50, "positions_from_the_learned_potential_A": [[-0.0, 7.94, 6.93], [-1.99, 5.95, 6.88], [0.0, 3.97, 6.92], [1.98, 5.95, 6.88], [-1.99, 5.96, 8.86], [-0.0, 5.96, 8.88], [1.98, 3.97, 8.88], [1.98, 5.96, 8.86], [-0.0, 1.99, 8.88], [-1.99, 3.97, 8.88], [3.97, 3.97, 10.84], [-1.99, 5.96, 10.85], [-0.0, 3.97, 10.85], [1.98, 5.96, 10.85], [1.99, 1.99, 12.82], [0.0, 5.96, 12.82], [1.99, 3.97, 12.82], [-1.99, 1.99, 12.82], [0.0, 1.99, 12.82], [-1.99, 3.97, 12.82], [0.0, 0.0, 14.81], [1.99, 1.99, 14.81], [0.0, 3.97, 14.81], [-1.99, 1.99, 14.81], [1.99, 1.99, 16.8], [0.0, 5.96, 16.8], [1.99, 3.97, 16.8], [-1.99, 1.99, 16.8], [0.0, 1.99, 16.8], [-1.99, 3.97, 16.8], [0.0, 0.0, 18.78], [1.99, 1.99, 18.78], [0.0, 3.97, 18.78], [-1.99, 1.99, 18.78], [-1.98, 5.96, 20.72], [0.0, 5.97, 20.8], [1.99, 3.98, 20.79], [-1.99, 1.99, 20.72], [0.0, 1.99, 20.8], [-1.98, 3.98, 20.79], [-0.0, 0.01, 22.7], [1.99, 1.99, 22.74], [0.01, 3.97, 22.7], [-1.99, 1.99, 22.74], [1.99, 1.99, 24.63], [0.0, 5.96, 24.81], [1.99, 3.98, 24.81], [-1.99, 1.99, 24.63], [0.0, 1.99, 24.81], [-1.99, 3.98, 24.81], [-0.0, 3.98, 37.65], [1.98, 1.99, 37.92], [0.0, 5.96, 35.62], [-1.99, 3.98, 35.62], [-0.0, 3.98, 35.52], [0.0, 3.98, 33.39], [1.99, 1.99, 33.38], [0.01, 5.97, 31.21], [-1.99, 3.98, 31.21], [-0.0, 3.98, 31.21], [0.0, 3.98, 29.04], [1.99, 1.99, 28.99], [0.0, 5.97, 26.73], [-1.99, 3.98, 26.73], [-0.0, 3.98, 26.91], [-0.0, 0.01, 37.65], [1.98, 5.96, 37.92], [0.0, 1.99, 35.62], [1.99, 3.98, 35.62], [-0.0, 0.0, 35.52], [0.0, 0.0, 33.39], [-1.98, 1.99, 33.38], [-0.0, 1.99, 31.21], [1.98, 3.97, 31.2], [-0.0, 0.01, 31.21], [0.0, 0.01, 29.04], [-1.98, 2.0, 28.99], [0.0, 1.99, 26.73], [1.99, 3.98, 26.73], [-0.0, 0.01, 26.91]], "relaxed_positions_A": [[-0.0, 7.94, 6.93], [-1.99, 5.95, 6.88], [0.0, 3.97, 6.92], [1.98, 5.95, 6.88], [-1.99, 5.96, 8.86], [-0.0, 5.96, 8.88], [1.98, 3.97, 8.88], [1.98, 5.96, 8.86], [-0.0, 1.99, 8.88], [-1.99, 3.97, 8.88], [3.97, 3.97, 10.84], [-1.99, 5.96, 10.85], [-0.0, 3.97, 10.85], [1.98, 5.96, 10.85], [1.99, 1.99, 12.82], [0.0, 5.96, 12.82], [1.99, 3.97, 12.82], [-1.99, 1.99, 12.82], [0.0, 1.99, 12.82], [-1.99, 3.97, 12.82], [0.0, 0.0, 14.81], [1.99, 1.99, 14.81], [0.0, 3.97, 14.81], [-1.99, 1.99, 14.81], [1.99, 1.99, 16.8], [0.0, 5.96, 16.8], [1.99, 3.97, 16.8], [-1.99, 1.99, 16.8], [0.0, 1.99, 16.8], [-1.99, 3.97, 16.8], [0.0, 0.0, 18.78], [1.99, 1.99, 18.78], [0.0, 3.97, 18.78], [-1.99, 1.99, 18.78], [-1.99, 5.96, 20.76], [0.0, 5.96, 20.79], [1.99, 3.97, 20.79], [-1.99, 1.99, 20.76], [0.0, 1.99, 20.79], [-1.99, 3.97, 20.79], [0.0, 0.0, 22.83], [1.99, 1.99, 22.74], [0.0, 3.97, 22.83], [-1.99, 1.99, 22.74], [1.99, 1.99, 24.65], [0.0, 5.96, 24.78], [1.99, 3.97, 24.78], [-1.99, 1.99, 24.65], [0.0, 1.99, 24.78], [-1.99, 3.98, 24.78], [-0.0, 3.97, 37.63], [1.98, 1.98, 37.9], [-0.0, 5.96, 35.6], [-1.99, 3.97, 35.61], [-0.0, 3.97, 35.5], [0.0, 3.97, 33.37], [1.99, 1.99, 33.36], [0.01, 5.96, 31.16], [-1.99, 3.99, 31.16], [0.0, 3.97, 31.18], [0.0, 3.97, 28.99], [1.99, 1.99, 28.95], [0.0, 5.96, 26.76], [-1.99, 3.98, 26.76], [0.0, 3.97, 26.76], [-0.0, 0.0, 37.63], [1.98, 5.96, 37.9], [-0.0, 1.99, 35.6], [1.98, 3.97, 35.61], [-0.0, -0.0, 35.5], [0.0, 0.0, 33.37], [-1.99, 1.99, 33.36], [-0.01, 1.99, 31.16], [1.99, 3.96, 31.16], [0.0, 0.0, 31.18], [0.0, 0.0, 28.99], [-1.99, 1.99, 28.95], [-0.0, 1.99, 26.76], [1.99, 3.97, 26.76], [0.0, 0.0, 26.76]], "largest_force_eV_per_A": 0.056}, "notes_on_the_results": {"warnings": ["The slab of KMgH₃ carries a field, by which its levels are put 0.24 eV lower at the interface than in its middle. The values are less sure for that.", "The comparison with measurements was made on an earlier build than this pair's runs, and wasn't repeated on theirs."]}, "run_times": ["structure search with the learned potential PET-MAD and D3 (80 atoms): 163 s on 16 vCPUs (AMD EPYC).", "r²SCAN+rVV10 potentials and edges of a bulk crystal in our DFT code (5 atoms): 7 s on 16 vCPUs (AMD EPYC).", "HSE06 band edges of a bulk crystal in our DFT code (5 atoms): 4 s on 16 vCPUs (Intel Xeon).", "r²SCAN+rVV10 relaxation of a slab in our DFT code, 5 runs (30 to 80 atoms): 39 to 229 s each on 16 vCPUs (AMD EPYC, Intel Xeon).", "r²SCAN+rVV10 single point of a slab in our DFT code, 5 runs (30 to 80 atoms): 15 to 80 s each on 16 vCPUs (AMD EPYC, Intel Xeon).", "structure search with the learned potential PET-MAD and D3 (80 atoms): 200 s on 16 vCPUs (Intel Xeon).", "r²SCAN+rVV10 single point of a slab in our DFT code, 2 runs (80 atoms): 100 to 153 s each on 16 vCPUs (AMD EPYC, Intel Xeon).", "r²SCAN+rVV10 single point of a slab in our DFT code, 3 runs (30 to 50 atoms): 35 to 60 s each on 8 vCPUs (AMD EPYC, Intel Xeon).", "potentials and band edges of a bulk crystal in our DFT code, in r²SCAN+rVV10 (5 atoms): 6 s on 16 vCPUs (AMD EPYC).", "r²SCAN+rVV10 relaxation of a slab in our DFT code (80 atoms): 184 s on 16 vCPUs (AMD EPYC).", "r²SCAN+rVV10 relaxation of a slab in our DFT code (50 atoms): 19 s on 8 vCPUs (AMD EPYC).", "energies of bare slabs, with their faces cut and relaxed, in the learned potential PET-MAD with D3 (50 atoms): 41 s on 4 vCPUs (AMD EPYC).", "HSE06 band edges of KMgH₃, at listed points and over the zone, in our DFT code (5 atoms): 9 s on 16 vCPUs (Intel Xeon)."]}